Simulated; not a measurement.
{"reaction": "MoO2(acac)2 + Zn(C2H5)2 → MoO2(C2H5)(acac) + Zn(C2H5)(acac)", "what": "Exchange of ligands in the gas: acac on Mo changes places with C2H5 on the Zn of Zn(C2H5)2.", "abbreviations": {"acac": "acetylacetonate, C5H7O2"}, "about": "One reaction of two uncharged molecules in the gas. The first is a precursor for atomic layer or chemical vapour deposition, a fragment of one or the product of its earlier exchanges, and the other a co-reactant, etchant, by-product or radical that it may meet. Such reactions run where doses overlap, and are only analogues of those on a surface. The reaction was listed by rule, so the same pair may react faster in another way, and its molecules may never have been made. Each is taken as a monomer, though some, such as BH3 and many of Al's, dimerise. Formulas show which atoms are joined, and no multiple bonds.", "method": {"program": "PySCF 2.15.1, in Gaussian basis sets with density fitting. Elements beyond Kr have scalar-relativistic core potentials, and lighter ones no relativity.", "search": "The learned potential OrbMol-v2 searched each molecule's shapes, conformers and spins. It sought the path from random guesses with the bonds half made, and by drawing the free molecules together, and followed each saddle down on both sides. Isomers of one complex are taken to interconvert freely.", "structures": "The lowest few forms of each molecule and the lowest path's saddles were relaxed in ωB97X-D3(BJ), in def2-TZVP with def2-SVP on C and H. So were that path's intermediates, and the reactants' complex and the deepest one where the potential binds them by over 34 kJ/mol, in one whole spin. That functional also gave the harmonic vibrations (by finite differences), the dipoles, the Mayer bond orders and the Hirshfeld charges, whose free atoms are spherical, spin-restricted Hartree–Fock ones.", "energies": "Single points on those structures in def2-TZVPD, with no counterpoise correction. ωB97M-V is the main method, and each molecule has the spin that is lowest in it. Open shells are unrestricted, and so is a singlet saddle, pair's complex or molecule with a partly filled d shell, where ωB97X-D3(BJ) finds that lower. Those states were tested for stability only in that functional, from which the others start. The d⁰ molecules of Cr, Ru and Os were tested too, unless a doubt says otherwise, but are taken as open shells only where all four functionals prefer that by 8 kJ/mol or more, since exact exchange favours it. Other singlet molecules are restricted and untested. r²SCAN has no exact exchange, and usually puts barriers too low. Spin–orbit coupling is left out, but for the levels of free O, OH and halogen atoms, which are from separate first-order PBE0 runs in our DFT code.", "thermal_terms": "Ideal gases at 1 bar, of rigid rotors with unscaled harmonic vibrations, each in one conformer. The entropy of modes under about 100 cm⁻¹ is damped by Grimme's formula. All the methods share these terms."}, "known_errors": ["Against measurements on small molecules, ωB97M-V missed three of our five marks. Its reaction enthalpies are off by 7 kJ/mol on average (8%) in 27 cases with no transition metal, which passed, and by 20 (24%) in 14 with one, which missed. Its 16 rates of abstraction are off threefold on average, which passed. Its 12 other rates are off twentyfold, and their changes between like cases by 106%, which missed. The worst are its only two of transition metals: Ti(NMe2)4 with NH3 is ten million times too slow, for no known reason, and Fe(CO)4 with H2, which changes spin, 20,000 times too fast. Its 20 activation energies are off by 7 kJ/mol (42%), which missed. In that order CCSD(T), which lacks that Ti case, is off by 6%, 16%, elevenfold, eightfold and 21%. Four more cases have no calculated rate. Nearly all the rates are of silanes and germanes, and none is of Mo, W, Ru, Rh or Ir, nor of an exchange between centres, a silylation, an addition to an oxo or a transfer of O.", "In 47 random cases with a rate, most of them small, a separate search from other random starts gave one over ten times higher in 1 (2%), by 300,000 times, and over ten times lower in 2.", "DFT refines only the potential's lowest saddle for a stage, unless that fails. "], "molecules": {"MoO2(acac)2": {"spin": "singlet", "reacting_bonds": ["Mo–O 2.00 Å, order 0.58; summed over that group's 2 donor atoms, 0.95"], "charges_e": ["Mo +0.93"], "dipole_D": 7.13, "symmetry_number": 2}, "Zn(C2H5)2": {"spin": "singlet", "reacting_bonds": ["Zn–C 1.96 Å, order 0.97"], "charges_e": ["Zn +0.48"], "dipole_D": 0.13, "symmetry_number": 2}, "MoO2(C2H5)(acac)": {"spin": "singlet", "reacting_bonds": ["Mo–C 2.13 Å, order 1.04"], "charges_e": ["Mo +0.90"], "dipole_D": 6.6, "symmetry_number": 1}, "Zn(C2H5)(acac)": {"spin": "singlet", "reacting_bonds": ["Zn–O 1.95 Å, order 0.51; summed over that group's 2 donor atoms, 1.01"], "charges_e": ["Zn +0.51"], "dipole_D": 3.21, "symmetry_number": 1}}, "reaction_enthalpy_at_298_K_kJ_mol": {"ωB97M-V": -28.5, "PW6B95-D3(BJ)": -28.5, "PBE0-D3(BJ)": -31.3, "r²SCAN-D4": -21.9, "range": "9.4 kJ/mol, 34% of their mean size", "signs": "agree"}, "of_which_zero_point_kJ_mol": 1.0, "reaction_entropy_at_298_K_J_mol_K": 17.0, "ωB97M-V_reaction_free_energy_at_1_bar_kJ_mol": {"100 °C": -34.9, "200 °C": -36.8, "300 °C": -38.7, "400 °C": -40.6}, "paths": [{"whole_spin": "singlet", "tries": 208, "path": "The lowest found, which DFT didn't confirm whole, so it has no rate. A lower one may exist.", "stages": [{"no_saddle_in_DFT": "The potential has one between the reactants' complex and the products' complex. Its run crashed, or ran out of time or memory."}], "lowest_complexes_found": [{"what": "the products' complex", "enthalpy_over_the_free_reactants_at_298_K_kJ_mol": {"ωB97M-V": -108.2, "PW6B95-D3(BJ)": -106.0, "PBE0-D3(BJ)": -101.9, "r²SCAN-D4": -100.6, "range": "7.6 kJ/mol, 7% of their mean size", "signs": "agree"}, "entropy_at_298_K_J_mol_K": -204.8, "parting": ["Mo–O 2.53 Å, order 0.16", "Zn–C 4.11 Å, order 0.00"], "forming": ["Mo–C 2.14 Å, order 1.08", "Zn–O 2.00 Å, order 0.44; summed over that group's 2 donor atoms, 0.71"], "other_bonds_between_the_two": ["O–Zn 2.11 Å, order 0.28"], "charge_on_the_first_reactants_atoms_e": -0.06}, {"what": "the reactants' complex", "enthalpy_over_the_free_reactants_at_298_K_kJ_mol": {"ωB97M-V": -56.7, "PW6B95-D3(BJ)": -56.2, "PBE0-D3(BJ)": -52.4, "r²SCAN-D4": -57.4, "range": "5.0 kJ/mol, 9% of their mean size", "signs": "agree"}, "entropy_at_298_K_J_mol_K": -203.0, "parting": ["Mo–O 1.99 Å, order 0.61; summed over that group's 2 donor atoms, 0.94", "Zn–C 1.97 Å, order 0.97"], "forming": ["Mo–C 4.19 Å, order 0.00", "Zn–O 2.58 Å, order 0.00"], "charge_on_the_first_reactants_atoms_e": 0.19}]}], "doubts": ["Some of these results are doubtful; see the notes after them."], "notes_on_the_results": {"doubts": ["On the potential the singlet saddle's descent towards the products stops in a strained form, about 34 kJ/mol over them. The way between the two wasn't sought, so the barrier may be higher."]}, "run_times": ["search over shapes, conformers and spins, with the learned potential OrbMol-v2 (31 atoms): 189 s on 16 vCPUs (AMD EPYC).", "ωB97X-D3(BJ) relaxations and vibrations, and single points in four functionals, in PySCF (31 atoms): 3,719 s on 32 vCPUs (AMD EPYC).", "search over shapes, conformers and spins, with the learned potential OrbMol-v2, 3 runs (15 to 24 atoms): 30 to 129 s each on 4 vCPUs (AMD EPYC).", "ωB97X-D3(BJ) relaxations and vibrations, and single points in four functionals, in PySCF, 2 runs (15 to 22 atoms): 303 to 2,229 s each on 8 vCPUs (AMD EPYC).", "ωB97X-D3(BJ) relaxations and vibrations, and single points in four functionals, in PySCF (24 atoms): 2,349 s on 16 vCPUs (AMD EPYC).", "search for a reaction's path, with the learned potential OrbMol-v2 (46 atoms): 3,377 s on 16 vCPUs (AMD EPYC).", "a saddle search in PySCF, with no result as it passed its time limit: 60,004 s on 32 vCPUs (Intel Xeon).", "a saddle search in PySCF, with no result as it passed its time limit: 60,004 s on 60 vCPUs (AMD EPYC).", "ωB97X-D3(BJ) relaxation of a complex, its vibrations, and single points in four functionals, in PySCF, 2 runs (46 atoms): 15,753 to 20,428 s each on 32 vCPUs (AMD EPYC).", "search for a reaction's path, with the learned potential OrbMol-v2 (46 atoms): 2,108 s on 32 vCPUs (AMD EPYC)."]}